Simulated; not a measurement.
{"formula": "GeOsS", "space_group": "Pmn2_1", "property": "Bader charges", "method": {"name": "r²SCAN, with Bader's analysis of the density", "program": "our DFT code", "known_error": "In our tests on over 100 crystals, our DFT code's and VASP's mean charges of an element differed by 0.01 e in the median, and by about 0.3 e at most, in perchlorates, where our DFT code's match a calculation with all the electrons."}, "notes": ["Sites are numbered by element in the order of the structure's list, and are given only where an element's atoms differ by 0.05 e or more.", "A Bader charge is not an oxidation state: in a salt it's usually smaller, and in an alloy it also counts how the atoms share the space.", "Our own script averages the atoms' charges, and gives any maximum of the density on a bond between two like atoms of a non-metal or metalloid to those atoms.", "The values leave out spin–orbit coupling.", "The remaining notes are on the crystal's structure and ground state.", "With spin–orbit coupling a gap in r²SCAN is usually too narrow, so it needn't be nearer the real one than the gap without."], "structure": {"cell": {"a": 8.973, "b": 6.089, "c": 5.29}, "sites": [["Ge", "2a", 0, 0.1095, 0], ["Ge", "4b", 0.1591, 0.606, 0.1649], ["Os", "2a", 0, 0.7555, 0.8091], ["Os", "4b", 0.1681, 0.2421, 0.3442], ["S", "2a", 0, 0.37, 0.6542], ["S", "4b", 0.173, 0.873, 0.5101]], "relaxed_in": "r²SCAN", "starting_structure": "a guess, made by putting other elements into another crystal's structure, and relaxing or resizing it with learned potentials"}, "values": {"mean_charges_e": {"Ge": 0.55, "Os": 0.09, "S": -0.63}, "charges_of_unlike_sites_e": {"Ge1": 0.64, "Ge2": 0.51}, "mean_basin_volumes_Å3": {"Ge": 14.4, "Os": 16.8, "S": 16.9}}, "ground_state": {"method": "r²SCAN", "program": "our DFT code", "energy_above_hull_meV_per_atom": 0, "magnetic_order": "none"}, "notes_on_the_results": {"notes": ["The remaining notes are on the crystal's structure and ground state.", "At its size, the gap in r²SCAN is typically 20 to 40% too narrow, by our tests, and can be under half the real one."]}, "run_times": {"this_property": ["Our DFT code, r²SCAN single point with Bader charges (18 atoms, 144 k-points): 1.8 min on 4 vCPUs (Intel Xeon)."]}}